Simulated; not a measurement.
{"material": "Pm-3m HoHg(100) on Pnma Bi₂S₃(100)", "family": "metals on semiconductors and insulators", "design": {"substrate": "Bi2S3", "film": "HoHg", "fit": 1}, "method": "One abrupt interface between two stoichiometric slabs in vacuum, at 0 K, with the film strained to the substrate. Indices are on the axes of each space group's standard setting. Each crystal was relaxed beforehand in r²SCAN+rVV10 in VASP. The learned potential PET-MAD ranked its faces and endings, and with D3 chose the arrangement, and but for magnetic metals and some other magnets set the film's thinning and inner displacements and each slab's far face, which DFT holds as they are. r²SCAN+rVV10 in our DFT code (PAW, 480 eV, dipole correction) relaxed up to 6 Å on each side of the interface, and the same atoms of each slab alone, for up to three pairs of endings. The values are those of the pair with the highest work of separation less the cost of its two cuts, which is the potential's less what the bare slabs gain in DFT. Band edges are those of the unstrained bulk crystals in HSE06, plus any spin–orbit shift, lined up by the atoms' potentials in each slab's middle, and followed to the interface along any field there. The spin–orbit shifts of Bi₂S₃ are HSE06's own, on that build. They're how far the whole zone's edges move, against the mean potential, when the coupling is turned on.", "check_against_measurements": {"summary": "The barriers were compared with published measurements on 249 pairs, whatever face was measured and with a pair's two barriers related by its measured gap, and were 0.45 eV off for electrons and 0.53 for holes (root mean square), with the largest misses on wide gaps. Their differences between two substrates under one metal beat predicting none, though for electrons only narrowly without the gaps of over 5 eV, but those between two metals on one substrate didn't: they were 0.44 eV off against 0.38, though 70% of those measured at 0.2 eV or more had the right sign. The works were compared with those of 62 pairs, mostly from liquid drops on ceramics or glass and then raised by 28% (the median by which the solid metals' calculated surface energies exceed their liquids' measured surface tensions), and were 0.76 J/m² too high on average, most of all on nitrides, SiC and diamond, and their differences were worse than predicting none (1.04 against 0.54 J/m²). The dipole is unchecked. Where two metals' barriers were calculated to differ by 0.65 eV or more, the measured difference was typically a third of that, so a ranking of metals is the calculation's, and may not hold in real contacts. The 25 electron barriers that were calculated at 0.6 eV or less, with 1.5 eV or more for holes, were 0.5 eV too low on average. About a fifth of the library was added after this comparison: most of its magnets, ordered alloys and semimetals, every crystal of over 24 atoms, and those with Pr, Nd or a noble gas. Eleven electron barriers with those metals, seven of them Cr's, were then 0.77 eV off, or 0.43 without Cr on BN, which was 2.2 eV too low. Three more were stopped unfinished.", "properties": {"electron barrier": {"bar": "missed, with an error in a change of substrate of 0.63 eV, against a bar of 0.40 and 1.31 for predicting no change", "least_change_taken_as_resolved": "0.65 eV"}, "hole barrier": {"bar": "missed, with an error in a change of substrate of 0.80 eV, against a bar of 0.40 and 1.71 for predicting no change", "least_change_taken_as_resolved": "0.8 eV"}}, "failed": {"a barrier's change between two metals on one substrate": "an error of 0.44 eV, against a bar of 0.40 and 0.38 for predicting no change", "work of separation": "an error in a change of 1.04 J/m², against a bar of 0.45 and 0.54 for predicting no change"}}, "known_limit": "Against measurements of liquid metals on crystals with a gap, this method's works of separation did worse than predicting no change. They are those of ideal, clean faces, and can be many times the measured ones, above all on diamond, SiC and nitrides. Where our DFT code holds a lanthanide's 4f shell in the core, it uses pslibrary's PAW files with an added f projector. That projector was set by agreement with VASP, so a repeat in VASP isn't wholly independent.", "warnings": ["The 4f electrons of Ho are held in the core, as for a trivalent atom, by pslibrary's PAW files with an added f projector that was set by agreement with VASP.", "Nothing tests how far the two crystals would react in time, or whether this interface could be grown. Other faces, endings or oxygen contents can give very different values."], "caution": "Some of these results are doubtful; see the notes after them.", "substrate": {"formula": "Bi2S3", "space_group": "Pnma", "lattice_lengths_A": [11.379, 3.986, 11.102], "face": "(100)", "cells_in_the_ending": 1, "outer_planes_before_relaxing": "S, Bi at 0.6 Å, S at 1.0 Å, S at 1.9 Å", "on_the_relaxed_bare_face": "each element's outermost atom lies at a depth of 0.0 Å for S and 0.8 Å for Bi", "hse06_gap_eV": 1.47, "r2scan_rvv10_gap_without_spin_orbit_coupling_eV": 1.64, "spin_orbit_coupling_included": true, "bare_ionisation_energy_eV": 6.13, "bare_electron_affinity_eV": 4.66}, "film": {"formula": "HoHg", "space_group": "Pm-3m", "lattice_lengths_A": [3.66, 3.66, 3.66], "face": "(100)", "cells_in_the_ending": 1, "outer_planes_before_relaxing": "Hg, Ho at 1.8 Å", "on_the_relaxed_bare_face": "each element's outermost atom lies at a depth of 0.0 Å for Hg and 1.7 Å for Ho", "note": "The lattice lengths are the unstrained crystal's, and the bare levels the strained film's.", "bare_work_function_eV": 4.35}, "fit": "10 cells of HoHg(100) on 3 of Bi₂S₃(100), with [03-1] along [001], in 132.8 Å² and 200 atoms; the film is strained by +3.3% and −4.1% in the plane and +0.8% along its normal", "values": {"electron_barrier_eV": null, "hole_barrier_eV": null, "work_of_separation_J_per_m2": null, "shortest_distance_across_A": null, "interface_dipole_eV": null}, "standard_errors": {"electron_barrier_eV": null, "hole_barrier_eV": null, "interface_dipole_eV": null}, "definitions": {"electron_barrier_eV": "The substrate's conduction edge less the Fermi level.", "hole_barrier_eV": "The Fermi level less the substrate's valence edge.", "work_of_separation_J_per_m2": "The energy to part the interface into two relaxed slabs, with the film still strained.", "shortest_distance_across_A": "The shortest distance between an atom of the substrate and one of the film.", "interface_dipole_eV": "How far joining raises the film's levels against the substrate's, from where a common vacuum level puts them.", "standard_errors": "Rough allowances for tied endings, a field in a slab, charge in r²SCAN's bands or a semimetal's gap on the k-mesh. They aren't statistical, and leave out the method's own error."}, "search": ["Bi₂S₃ ends, before relaxing and in one cell of its face, in S, Bi at 0.6 Å, S at 1.0 Å, S at 1.9 Å", "HoHg ends, before relaxing and in one cell of its face, in Hg, Ho at 1.8 Å", "the potential has no spin, and was given Y in place of Ho"], "other_endings": [], "bonding": null, "structure": {"cell_A": [[0.0, 11.102, 0.0], [-11.959, 0.0, 0.0], [0.0, 0.0, 50.4]], "symbols": "S Bi S S Bi Bi S S Bi S S Bi S S Bi Bi S S Bi S S Bi S S Bi Bi S S Bi S S Bi S S Bi Bi S S Bi S S Bi S S Bi Bi S S Bi S S Bi S S Bi Bi S S Bi S S Bi S S Bi Bi S S Bi S S Bi S S Bi Bi S S Bi S S Bi S S Bi Bi S S Bi S S Bi S S Bi Bi S S Bi S S Bi S S Bi Bi S S Bi S S Bi S S Bi Bi S S Bi S Ho Hg Ho Hg Ho Hg Ho Hg Ho Hg Ho Hg Ho Hg Ho Hg Ho Hg Ho Hg Ho Hg Ho Hg Ho Hg Ho Hg Ho Hg Ho Hg Ho Hg Ho Hg Ho Hg Ho Hg Ho Hg Ho Hg Ho Hg Ho Hg Ho Hg Ho Hg Ho Hg Ho Hg Ho Hg Ho Hg Ho Hg Ho Hg Ho Hg Ho Hg Ho Hg Ho Hg Ho Hg Ho Hg Ho Hg Ho Hg", "substrate_atoms": 120, "positions_from_the_learned_potential_A": [[-6.98, 2.11, 6.78], [-4.99, 0.49, 7.54], [-4.99, 5.05, 7.74], [-6.98, 9.66, 8.76], [-6.99, 3.84, 8.95], [-4.99, 7.55, 9.53], [-4.99, 1.47, 9.88], [-6.98, 6.19, 10.71], [-6.98, 10.81, 11.11], [-4.99, 9.01, 11.76], [-6.98, 3.41, 12.57], [-4.98, 5.19, 13.18], [-4.98, 0.63, 13.62], [-6.98, 6.98, 14.45], [-6.98, 1.94, 14.84], [-4.98, 9.17, 15.18], [-4.98, 4.12, 15.57], [-6.98, 10.47, 16.4], [-6.98, 5.91, 16.83], [-4.98, 7.69, 17.45], [-6.98, 2.14, 18.26], [-4.98, 0.36, 18.87], [-4.98, 4.92, 19.31], [-6.98, 9.67, 20.14], [-6.98, 3.62, 20.53], [-4.98, 7.49, 20.86], [-4.98, 1.43, 21.26], [-6.98, 6.18, 22.09], [-6.98, 10.74, 22.52], [-4.98, 8.96, 23.14], [-6.95, 3.48, 23.98], [-4.89, 5.33, 24.47], [-4.94, 0.7, 25.04], [-6.96, 7.12, 25.72], [-6.95, 2.07, 26.2], [-4.93, 9.28, 26.52], [-4.97, 4.17, 26.95], [-6.91, 10.58, 27.84], [-6.99, 5.9, 28.06], [-4.94, 7.71, 28.82], [-3.0, 2.11, 6.78], [-1.01, 0.49, 7.54], [-1.01, 5.05, 7.74], [-3.0, 9.66, 8.76], [-3.0, 3.84, 8.95], [-1.0, 7.55, 9.53], [-1.0, 1.47, 9.88], [-3.0, 6.19, 10.71], [-3.0, 10.81, 11.11], [-1.0, 9.01, 11.76], [-2.99, 3.41, 12.57], [-1.0, 5.19, 13.18], [-1.0, 0.63, 13.62], [-2.99, 6.98, 14.45], [-2.99, 1.94, 14.84], [-1.0, 9.17, 15.18], [-1.0, 4.12, 15.57], [-2.99, 10.47, 16.4], [-2.99, 5.91, 16.83], [-1.0, 7.69, 17.45], [-2.99, 2.14, 18.26], [-1.0, 0.36, 18.87], [-1.0, 4.92, 19.31], [-2.99, 9.67, 20.14], [-2.99, 3.62, 20.53], [-1.0, 7.49, 20.86], [-1.0, 1.43, 21.26], [-2.99, 6.18, 22.09], [-2.99, 10.74, 22.52], [-1.0, 8.96, 23.14], [-2.93, 3.49, 24.03], [-0.92, 5.34, 24.52], [-0.96, 0.71, 25.05], [-2.97, 7.04, 25.76], [-2.98, 2.0, 26.25], [-0.93, 9.32, 26.49], [-0.94, 4.17, 27.0], [-2.94, 10.54, 27.81], [-3.05, 5.82, 28.13], [-0.93, 7.62, 28.71], [-10.97, 2.11, 6.78], [-8.98, 0.49, 7.54], [-8.98, 5.05, 7.74], [-10.97, 9.66, 8.76], [-10.97, 3.84, 8.95], [-8.97, 7.55, 9.53], [-8.98, 1.47, 9.88], [-10.97, 6.19, 10.71], [-10.97, 10.81, 11.11], [-8.97, 9.01, 11.76], [-10.96, 3.41, 12.57], [-8.97, 5.19, 13.18], [-8.97, 0.63, 13.62], [-10.96, 6.98, 14.45], [-10.96, 1.94, 14.84], [-8.97, 9.17, 15.18], [-8.97, 4.12, 15.57], [-10.96, 10.47, 16.4], [-10.96, 5.91, 16.83], [-8.97, 7.69, 17.45], [-10.96, 2.14, 18.26], [-8.97, 0.36, 18.87], [-8.97, 4.92, 19.31], [-10.96, 9.67, 20.14], [-10.96, 3.62, 20.53], [-8.97, 7.49, 20.86], [-8.97, 1.43, 21.26], [-10.96, 6.18, 22.09], [-10.96, 10.74, 22.52], [-8.97, 8.96, 23.14], [-10.92, 3.47, 24.03], [-8.92, 5.36, 24.49], [-8.95, 0.65, 25.08], [-10.89, 7.09, 25.75], [-10.94, 2.03, 26.26], [-8.94, 9.37, 26.6], [-8.92, 4.17, 26.94], [-10.98, 10.53, 27.93], [-10.97, 5.83, 28.13], [-8.88, 7.63, 29.0], [-10.8, 2.79, 43.62], [-8.41, 1.68, 41.87], [-10.8, 2.79, 39.89], [-8.41, 1.68, 38.02], [-10.8, 2.79, 36.18], [-8.42, 1.67, 34.31], [-10.87, 2.73, 32.42], [-8.46, 1.72, 30.66], [-7.21, 3.9, 43.62], [-4.82, 2.79, 41.87], [-7.21, 3.9, 39.89], [-4.82, 2.79, 38.02], [-7.22, 3.9, 36.18], [-4.82, 2.77, 34.3], [-7.22, 3.87, 32.49], [-4.83, 2.83, 30.65], [-3.62, 5.01, 43.62], [-1.24, 3.9, 41.87], [-3.62, 5.01, 39.89], [-1.24, 3.9, 38.02], [-3.63, 5.01, 36.18], [-1.18, 3.89, 34.3], [-3.5, 4.95, 32.54], [-1.26, 3.9, 30.61], [-9.6, 10.56, 43.62], [-7.22, 9.45, 41.87], [-9.6, 10.56, 39.89], [-7.22, 9.45, 38.02], [-9.61, 10.56, 36.18], [-7.24, 9.41, 34.28], [-9.61, 10.57, 32.45], [-7.2, 9.75, 30.36], [-6.02, 0.57, 43.62], [-3.63, 10.56, 41.87], [-6.02, 0.57, 39.89], [-3.63, 10.56, 38.02], [-6.02, 0.57, 36.18], [-3.66, 10.56, 34.33], [-6.01, 0.55, 32.36], [-3.6, 10.58, 30.49], [-2.43, 1.68, 43.62], [-0.04, 0.57, 41.87], [-2.43, 1.68, 39.89], [-0.04, 0.57, 38.02], [-2.43, 1.68, 36.18], [-0.04, 0.58, 34.33], [-2.45, 1.64, 32.35], [-0.13, 0.63, 30.55], [-8.41, 7.23, 43.62], [-6.02, 6.12, 41.87], [-8.41, 7.23, 39.89], [-6.02, 6.12, 38.02], [-8.41, 7.23, 36.18], [-6.07, 6.19, 34.3], [-8.48, 7.32, 31.88], [-5.84, 5.82, 30.87], [-4.82, 8.34, 43.62], [-2.43, 7.23, 41.87], [-4.82, 8.34, 39.89], [-2.43, 7.23, 38.02], [-4.82, 8.34, 36.18], [-2.44, 7.25, 34.41], [-4.94, 8.39, 32.28], [-2.5, 7.25, 30.93], [-1.23, 9.45, 43.62], [-10.8, 8.34, 41.87], [-1.23, 9.45, 39.89], [-10.8, 8.34, 38.02], [-1.24, 9.45, 36.18], [-10.75, 8.3, 34.32], [-1.28, 9.52, 32.52], [-11.07, 8.74, 30.51], [-0.04, 6.12, 43.62], [-9.61, 5.01, 41.87], [-0.04, 6.12, 39.89], [-9.61, 5.01, 38.02], [-0.04, 6.12, 36.18], [-9.59, 5.08, 34.25], [-11.91, 6.13, 32.37], [-9.57, 4.71, 30.69]], "relaxed_positions_A": [[-6.98, 2.11, 6.78], [-4.99, 0.49, 7.54], [-4.99, 5.05, 7.74], [-6.98, 9.66, 8.76], [-6.99, 3.84, 8.95], [-4.99, 7.55, 9.53], [-4.99, 1.47, 9.88], [-6.98, 6.19, 10.71], [-6.98, 10.81, 11.11], [-4.99, 9.01, 11.76], [-6.98, 3.41, 12.57], [-4.98, 5.19, 13.18], [-4.98, 0.63, 13.62], [-6.98, 6.98, 14.45], [-6.98, 1.94, 14.84], [-4.98, 9.17, 15.18], [-4.98, 4.12, 15.57], [-6.98, 10.47, 16.4], [-6.98, 5.91, 16.83], [-4.98, 7.69, 17.45], [-6.98, 2.14, 18.26], [-4.98, 0.36, 18.87], [-4.98, 4.92, 19.31], [-6.98, 9.67, 20.14], [-6.98, 3.62, 20.53], [-4.98, 7.49, 20.86], [-4.98, 1.43, 21.26], [-6.98, 6.18, 22.09], [-6.98, 10.74, 22.52], [-4.98, 8.96, 23.14], [-6.97, 3.5, 23.97], [-4.91, 5.36, 24.59], [-4.95, 0.65, 25.02], [-6.96, 7.11, 25.75], [-6.95, 2.05, 26.15], [-4.93, 9.22, 26.63], [-4.98, 4.14, 26.99], [-6.95, 10.56, 27.82], [-7.01, 5.85, 28.18], [-4.96, 7.73, 28.96], [-3.0, 2.11, 6.78], [-1.01, 0.49, 7.54], [-1.01, 5.05, 7.74], [-3.0, 9.66, 8.76], [-3.0, 3.84, 8.95], [-1.0, 7.55, 9.53], [-1.0, 1.47, 9.88], [-3.0, 6.19, 10.71], [-3.0, 10.81, 11.11], [-1.0, 9.01, 11.76], [-2.99, 3.41, 12.57], [-1.0, 5.19, 13.18], [-1.0, 0.63, 13.62], [-2.99, 6.98, 14.45], [-2.99, 1.94, 14.84], [-1.0, 9.17, 15.18], [-1.0, 4.12, 15.57], [-2.99, 10.47, 16.4], [-2.99, 5.91, 16.83], [-1.0, 7.69, 17.45], [-2.99, 2.14, 18.26], [-1.0, 0.36, 18.87], [-1.0, 4.92, 19.31], [-2.99, 9.67, 20.14], [-2.99, 3.62, 20.53], [-1.0, 7.49, 20.86], [-1.0, 1.43, 21.26], [-2.99, 6.18, 22.09], [-2.99, 10.74, 22.52], [-1.0, 8.96, 23.14], [-2.95, 3.5, 24.01], [-0.96, 5.37, 24.65], [-0.98, 0.68, 25.02], [-3.01, 7.04, 25.82], [-2.99, 1.99, 26.2], [-0.93, 9.27, 26.55], [-0.98, 4.16, 27.06], [-2.94, 10.54, 27.85], [-3.08, 5.78, 28.33], [-0.97, 7.63, 28.76], [-10.97, 2.11, 6.78], [-8.98, 0.49, 7.54], [-8.98, 5.05, 7.74], [-10.97, 9.66, 8.76], [-10.97, 3.84, 8.95], [-8.97, 7.55, 9.53], [-8.98, 1.47, 9.88], [-10.97, 6.19, 10.71], [-10.97, 10.81, 11.11], [-8.97, 9.01, 11.76], [-10.96, 3.41, 12.57], [-8.97, 5.19, 13.18], [-8.97, 0.63, 13.62], [-10.96, 6.98, 14.45], [-10.96, 1.94, 14.84], [-8.97, 9.17, 15.18], [-8.97, 4.12, 15.57], [-10.96, 10.47, 16.4], [-10.96, 5.91, 16.83], [-8.97, 7.69, 17.45], [-10.96, 2.14, 18.26], [-8.97, 0.36, 18.87], [-8.97, 4.92, 19.31], [-10.96, 9.67, 20.14], [-10.96, 3.62, 20.53], [-8.97, 7.49, 20.86], [-8.97, 1.43, 21.26], [-10.96, 6.18, 22.09], [-10.96, 10.74, 22.52], [-8.97, 8.96, 23.14], [-10.94, 3.5, 24.03], [-8.95, 5.38, 24.6], [-8.97, 0.62, 25.03], [-10.92, 7.09, 25.77], [-10.96, 2.01, 26.21], [-8.95, 9.33, 26.58], [-8.94, 4.16, 27.0], [-10.97, 10.53, 27.91], [-11.0, 5.78, 28.27], [-8.91, 7.63, 28.98], [-10.77, 2.75, 43.52], [-8.38, 1.64, 41.77], [-10.77, 2.75, 39.79], [-8.38, 1.64, 37.92], [-10.77, 2.75, 36.08], [-8.39, 1.64, 34.29], [-10.88, 2.66, 32.46], [-8.48, 1.72, 30.7], [-7.18, 3.86, 43.52], [-4.79, 2.75, 41.77], [-7.18, 3.86, 39.79], [-4.79, 2.75, 37.92], [-7.18, 3.86, 36.08], [-4.8, 2.75, 34.28], [-7.27, 3.85, 32.5], [-4.8, 2.8, 30.67], [-3.59, 4.97, 43.52], [-1.21, 3.86, 41.77], [-3.59, 4.97, 39.79], [-1.2, 3.86, 37.92], [-3.6, 4.97, 36.08], [-1.14, 3.85, 34.29], [-3.46, 4.9, 32.53], [-1.2, 3.85, 30.66], [-9.57, 10.52, 43.52], [-7.18, 9.41, 41.77], [-9.57, 10.52, 39.79], [-7.18, 9.41, 37.92], [-9.58, 10.52, 36.08], [-7.19, 9.32, 34.21], [-9.55, 10.53, 32.51], [-7.32, 9.96, 30.39], [-5.98, 0.53, 43.52], [-3.6, 10.52, 41.77], [-5.98, 0.53, 39.79], [-3.6, 10.52, 37.92], [-5.99, 0.53, 36.08], [-3.67, 10.5, 34.29], [-5.96, 0.57, 32.41], [-3.62, 10.69, 30.47], [-2.4, 1.64, 43.52], [-0.01, 0.53, 41.77], [-2.4, 1.64, 39.79], [-0.01, 0.53, 37.92], [-2.4, 1.64, 36.08], [-0.03, 0.55, 34.33], [-2.44, 1.61, 32.37], [-0.15, 0.66, 30.52], [-8.38, 7.19, 43.52], [-5.99, 6.08, 41.77], [-8.38, 7.19, 39.79], [-5.99, 6.08, 37.92], [-8.38, 7.19, 36.08], [-6.02, 6.18, 34.23], [-8.47, 7.34, 31.67], [-5.83, 5.74, 30.94], [-4.79, 8.3, 43.52], [-2.4, 7.19, 41.77], [-4.79, 8.3, 39.79], [-2.4, 7.19, 37.92], [-4.79, 8.3, 36.08], [-2.42, 7.22, 34.38], [-4.98, 8.39, 32.04], [-2.4, 7.2, 31.07], [-1.2, 9.41, 43.52], [-10.77, 8.3, 41.77], [-1.2, 9.41, 39.79], [-10.77, 8.3, 37.92], [-1.2, 9.41, 36.08], [-10.69, 8.24, 34.28], [-1.23, 9.5, 32.56], [-11.07, 8.82, 30.53], [-0.0, 6.08, 43.52], [-9.58, 4.97, 41.77], [-0.01, 6.08, 39.79], [-9.58, 4.97, 37.92], [-0.01, 6.08, 36.08], [-9.55, 5.05, 34.21], [-11.81, 6.09, 32.39], [-9.56, 4.64, 30.75]], "largest_force_eV_per_A": 0.079}, "notes_on_the_results": {"warnings": ["The comparison with measurements had no search of the whole zone, and took every spin–orbit shift from r²SCAN, so it doesn't test how the edges of Bi₂S₃ are found here."], "why_null": "Values of electron_barrier_eV, hole_barrier_eV, interface_dipole_eV, work_of_separation_J_per_m2, shortest_distance_across_A and bonding that aren't known to be sound are left out."}, "run_times": ["structure search with the learned potential PET-MAD and D3 (200 atoms): 710 s on 16 vCPUs (AMD EPYC).", "r²SCAN+rVV10 potentials and edges of a bulk crystal in our DFT code (20 atoms): 10 s on 16 vCPUs (Intel Xeon).", "HSE06 band edges of a bulk crystal in our DFT code (20 atoms): 10 s on 60 vCPUs (AMD EPYC).", "r²SCAN+rVV10 relaxation of a slab in our DFT code, 3 runs (80 to 200 atoms): 55 to 1,474 s each on 16 vCPUs (AMD EPYC, Intel Xeon).", "r²SCAN+rVV10 single point of a slab in our DFT code, 2 runs (120 to 200 atoms): 113 to 703 s each on 60 vCPUs (AMD EPYC).", "r²SCAN+rVV10 single point of a slab in our DFT code (80 atoms): 137 s on 16 vCPUs (Intel Xeon).", "HSE06 band edges of Bi₂S₃, at listed points and over the zone, in our DFT code (20 atoms): 26 s on 16 vCPUs (AMD EPYC).", "HSE06 band edges of Bi₂S₃ over the zone, without and with spin–orbit coupling, each started from r²SCAN, in our DFT code (20 atoms): 191 s on 16 vCPUs (Intel Xeon)."]}